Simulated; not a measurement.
{"formula": "BaAgAl6", "space_group": "P4/mmm", "property": "orbital make-up of the electronic states", "method": {"name": "r²SCAN, with Löwdin's projections of the states", "program": "our DFT code", "known_error": "In our tests on 61 crystals, our DFT code and VASP agreed within 0.05 eV on a centre and 1 point on a share nine times in ten, but another choice of orbitals often changes a share by 10 to 60% of itself, and typically moves a centre by 0.1 eV, or by 0.3 for an early metal's d and 0.7 for a metal's p."}, "notes": ["Our DFT code projects the states on free atoms' orbitals, made orthogonal by Löwdin's method, and our own script averages over energy, so counts and shares are approximate.", "A shell's centre is the mean energy of the middle 80% of its filled states, over all its element's atoms, and its marks are the means around their 10% and 90% points. Its count includes its share of the bonds, so a formally empty shell has one too.", "Energies are from the Fermi level, and states are counted down to −12 eV, or −17 for Ba 5p and Al 3p. A shell may have gaps between its marks, so its centre is a mean and needn't be a level. Weight in a distant band can pull a mark far out, and the centre too.", "Densities of states are of both spins, and are converged to about 5%, except beside narrow peaks and in dips. Those at the Fermi level are averaged over about 0.1 eV, so beside a steep edge they take in its tail.", "The rest of the states lies in shells that aren't named, such as most elements' outer s, or in no orbital, as between the atoms. Most metals' empty p shells aren't projected on, so their neighbours' counts and shares take in part of that weight.", "The empty d shell of Ba is projected on for the shares, and not for the counts.", "The d shell of Ba is wide enough to take in part of the neighbours' states, so its weight at the Fermi level can be too high.", "These states are calculated without spin–orbit coupling, which would split Ba 5p."], "values": {"filled_shells": {"Ba 5p": {"electrons_per_atom": 5.9, "centre_eV": -13.44, "lower_mark_eV": -13.6, "upper_mark_eV": -11.9}, "Ag 4d": {"electrons_per_atom": 9.7, "centre_eV": -6.26, "lower_mark_eV": -7.1, "upper_mark_eV": -5.2}, "Al 3p": {"electrons_per_atom": 2.3, "centre_eV": -3.05, "lower_mark_eV": -7.2, "upper_mark_eV": -0.8}}, "states_at_the_fermi_level_per_eV_per_atom": 0.29, "mean_states_per_eV_per_atom_in_ranges_from_the_fermi_level": {"−1.5 to 0 eV": 0.38, "−0.3 to 0 eV": 0.31, "0 to 0.3 eV": 0.24, "0 to 1.5 eV": 0.3}, "shares_at_the_fermi_level_percent": {"Al 3p": 60, "Ba 5d": 15, "Ag 4d": 3, "the rest": 23}, "states_at_the_fermi_level_per_eV_per_atom_of_its_element": {"Ba 5d": 0.34, "Ag 4d": 0.059, "Al 3p": 0.23}}, "structure": {"cell": {"a": 4.527, "c": 8.403}, "sites": [["Ba", "1a", 0, 0, 0], ["Ag", "1b", 0, 0, 0.5], ["Al", "2h", 0.5, 0.5, 0.1579], ["Al", "4i", 0, 0.5, 0.3328]], "relaxed_in": "r²SCAN", "starting_structure": "a guess, made by putting other elements into a known structure and scaling its cell"}, "ground_state": {"method": "r²SCAN", "program": "our DFT code", "energy_above_hull_meV_per_atom": 9, "magnetic_order": "none"}, "notes_on_the_results": {"notes": ["Within 1.5 eV of the Fermi level the density of states, per eV and atom and averaged over about 0.1 eV, is highest (0.53) at +1.35 eV. Within 1.5 eV of the Fermi level it is lowest (0.19) at +0.70 eV."]}, "run_times": {"this_property": ["Our DFT code, r²SCAN single point with density of states, 2 runs (8 atoms, 320 k-points, 1,800-point k-mesh for the density of states): 10 s each on 16 vCPUs (AMD EPYC).", "Of these, the runs added for the analysis of the shells (methods run: r²SCAN) used 2.7 vCPU-minutes.", "Of these, the runs added for the analysis of the Fermi level (methods run: r²SCAN) used 2.7 vCPU-minutes.", "A calculation may also rest on runs that weren't added for it."]}}